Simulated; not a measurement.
{"formula": "LiTl2GdCl6", "space_group": "P-1", "property": "magnetic ground state among collinear orders", "method": {"name": "r²SCAN+rVV10", "program": "dft", "known_error": "On compounds whose moments are Gd's in our tests, it told rightly whether a magnet has a net moment or is an antiferromagnet in 74 of 88, and gave a net moment to 14 of the 68 antiferromagnets. Its competing phases and elements may have used any of our builds. Put on one zero, their energies agreed within 0.13 meV per atom in nine of ten, but about one magnetic run in fifty ended in another state."}, "notes": ["The moments are spins alone, and a site's is that within a sphere whose radius is about 0.4 of its atom's shortest bond.", "The values with spin–orbit coupling rest on a further run, with no atom moved and the spins started along c. All the others leave it out.", "Without spin–orbit coupling, the gap in r²SCAN+rVV10 of a halide of Tl or Pb is typically about 10% too narrow.", "With spin–orbit coupling a gap in r²SCAN+rVV10 is usually too narrow, so it needn't be nearer the real one than the gap without."], "caution": "Some of these results are doubtful; see the notes after them.", "structure": {"cell": {"a": 7.249, "b": 7.247, "c": 7.092, "alpha": 119.07, "beta": 119, "gamma": 58.57}, "sites": [["Li", "1h", 0.5, 0.5, 0.5], ["Tl", "2i", 0.2461, 0.2538, 0.744], ["Gd", "1a", 0, 0, 0], ["Cl", "2i", 0.2003, 0.8009, 0.3154], ["Cl", "2i", 0.242, 0.2634, 0.2616], ["Cl", "2i", 0.3224, 0.6928, 0.8077]], "relaxed_in": "r²SCAN+rVV10", "starting_structure": "a guess, made by putting other elements into another crystal's structure, and relaxing or resizing it with learned potentials"}, "values": {"magnetic_order": "ferromagnetic", "kind_of_order_is_decided_in_this_method": false, "net_moment_μB_per_formula_unit": 7.0, "magnetisation_T": 0.31, "site_moments_μB": {"Gd": 6.94}, "with_spin_orbit": {"sizes_of_spin_moments_μB": {"Gd": 6.91}, "net_spin_moment_μB_per_formula_unit": 6.97}, "without_it_on_the_same_k_points": {"sizes_of_spin_moments_μB": {"Gd": 6.94}, "net_spin_moment_μB_per_formula_unit": 7.0}}, "ground_state": {"method": "r²SCAN+rVV10", "program": "dft", "energy_above_hull_meV_per_atom": 29}, "notes_on_the_results": {"notes": ["The crystal's relaxation began in space group P-1 with 20 atoms in the primitive cell, and ended within 0.03 Å of a smaller cell in that group.", "The magnetic order is undecided, since the lowest states are too close to rank with confidence. One of them has opposed spins and no net moment, and the values are for another. The spins lie 7.1 Å or more apart and hardly couple, so they would be paramagnetic at all but the lowest temperatures.", "This is the lowest state found from 12 collinear starts. With the two compared states relaxed and with the full k-points, the best other state, in which the share of Gd–Gd pairs that are opposed is all at 7.09 Å and half at 7.25 Å, lies within 0.1 meV per Gd of it."]}}